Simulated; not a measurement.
{"series": "Pairs of O on a site of P with a defect on a site of Ga in zinc-blende GaP, at the charge 0", "what_changes": "the partner", "about": "These values are gathered from the members' own records, and the series may have further members that aren't given here. A pair of members is compared in the methods that have both. The methods disagree on it if two put it in opposite orders, each by more than any stated margin, and it's otherwise too close to tell if one is within that margin. Signs are counted likewise. A percentage is null where the mean size is within the margin. Agreement between methods doesn't show that they're right.", "quantities": [{"quantity": "the relaxation volume, in Å³", "methods_and_checks": ["Plane-wave PAW DFT, from supercells' stresses, with each method on its own lattice. Against measurements, and as a share of their mean size, HSE06 missed the volumes of 12 dopants in Si, Ge, GaAs and diamond by 20% on average, the pressure shifts of 16 levels in Si, Ge, GaAs and InP by 19%, and the traceless dipoles of 6 defects in Si and diamond by 26%, with every clear sign right. Most of those levels' shifts are largely the band's own. No other host was checked, and so no oxide or nitride."], "members": [{"member": "Cd on a site of Ga", "HSE06": -8.0, "DD-r²SCAN": -8.6, "r²SCAN": -8.5}, {"member": "Mg on a site of Ga", "HSE06": -13.5, "DD-r²SCAN": -13.0, "r²SCAN": -12.8}, {"member": "Si on a site of Ga", "HSE06": -17.5, "DD-r²SCAN": -16.9, "r²SCAN": -16.8}, {"member": "Zn on a site of Ga", "HSE06": -12.0, "DD-r²SCAN": -12.5, "r²SCAN": -12.6}, {"member": "a vacancy of Ga", "HSE06": -20.7, "DD-r²SCAN": -20.5, "r²SCAN": -20.8}], "agreement": {"margin": 0.7, "all methods": {"on_each_member's_sign": {"agree": 5, "disagree": 0}, "on_each_pair's_order": {"agree": 9, "disagree": 0, "too_close_to_tell": 1}}, "DD-r²SCAN against HSE06": {"on_each_member's_sign": {"agree": 5, "disagree": 0}, "on_each_pair's_order": {"agree": 9, "disagree": 0, "too_close_to_tell": 1}, "mean_difference": 0.04, "mean_absolute_difference_as_percent_of_the_mean_size": 3.3, "mean_absolute_difference_in_changes_between_members_as_percent_of_their_mean_size": 11.0}, "r²SCAN against HSE06": {"on_each_member's_sign": {"agree": 5, "disagree": 0}, "on_each_pair's_order": {"agree": 9, "disagree": 0, "too_close_to_tell": 1}, "mean_difference": 0.04, "mean_absolute_difference_as_percent_of_the_mean_size": 3.6, "mean_absolute_difference_in_changes_between_members_as_percent_of_their_mean_size": 12.3}}}]}